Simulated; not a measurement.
{"formula": "La3InSe2", "space_group": "Immm", "property": "plasma frequency and Fermi velocity", "method": {"name": "r²SCAN+rVV10", "program": "The DFT code and BoltzTraP2 26.3.1", "known_error": "In our tests on 28 metals, its plasma frequencies missed the measured ones by 13% in the median and were mostly too high, most of all in the magnets Fe and FeSn, at 1.7 and 2.6 times the measured."}, "notes": ["BoltzTraP2 interpolated the bands from 192 irreducible k-points. The sums over the Fermi surface are at 300 K, without spin–orbit coupling. The plasma frequency is Drude's, unscreened. All electrons are taken to have one mean free path λ, which isn't calculated. Correlations that make electrons heavier are left out."], "values": {"plasma_frequency_eV": 2.42, "rms_fermi_velocity_1e5_m_per_s": 4.85, "resistivity_times_mean_free_path_1e-16_ohm_m2": 41.6, "lowest_plasma_frequency_eV": 2.15, "highest_plasma_frequency_eV": 2.59, "resistivity_times_mean_free_path_along_best_axis_1e-16_ohm_m2": 33.5, "resistivity_times_mean_free_path_along_worst_axis_1e-16_ohm_m2": 53.5}, "structure": {"cell": {"a": 4.304, "b": 6.254, "c": 13.584}, "sites": [["La", "2a", 0, 0, 0], ["La", "4i", 0, 0, 0.3231], ["In", "2d", 0.5, 0, 0.5], ["Se", "4j", 0.5, 0, 0.1644]], "relaxed_in": "r²SCAN+rVV10", "starting_structure": "a guess, made by putting other elements into a known structure and scaling its cell"}, "ground_state": {"method": "r²SCAN+rVV10", "program": "dft", "energy_above_hull_meV_per_atom": 51, "magnetic_order": "none"}, "notes_on_the_results": {"notes": ["The plasma frequency is 2.59 eV along b, 2.49 along a and 2.15 along c, with a root mean square of 2.42. On their own k-mesh, these sums have 0.29 states per eV and atom at the Fermi level.", "The resistivity times λ is 33.5 × 10⁻¹⁶ Ω m² along b, 42.5 along a and 53.5 along c, with a harmonic mean of 41.6."]}, "run_times": {"this_property": ["r²SCAN+rVV10 single point with band energies (6 atoms, 243 k-points, bands at 77 k-points): 17 s on 4 vCPUs (AMD EPYC).", "r²SCAN+rVV10 single point with band energies, 2 runs (6 atoms, 243 k-points): 9 s (bands at 192 k-points) and 14 s (bands at 320 k-points) on 16 vCPUs (AMD EPYC).", "BoltzTraP2, band interpolation and Boltzmann transport, 2 runs (6 atoms, 4 bands): 2 s (77 irreducible k-points) and 3 s (192 irreducible k-points) on 4 vCPUs (AMD EPYC).", "Together these used 7.6 vCPU-minutes."]}}